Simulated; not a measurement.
{"property": "nucleation of a metal on a surface: a small cluster, flat against heaped", "metal": "In", "atoms": 5, "substrate": "monolayer 1T-PtSe₂", "series": ["In clusters on monolayer 1T-PtSe₂, by the number of atoms", "Clusters of 5 atoms on monolayer 1T-PtSe₂, by the metal", "Clusters of 5 In atoms, by the substrate"], "slab": "It's one free-standing layer. Its cell has 48 atoms.", "method": "Plane-wave PAW DFT in our DFT code, with a dipole correction, a 2×2 k-mesh and 0.03 eV of Gaussian smearing, from which the energies are extrapolated to none. r²SCAN+rVV10 (cutoff 570 eV) chose the structures. PBEsol (420 eV) and rev-vdW-DF2 (420 eV) relaxed those again wherever they give a value, with no wider search. Each of these has its own lattice constant. In our DFT code each final energy had a search for lower electronic states with collinear spins, which doesn't try every magnetic order. There is no spin–orbit, zero-point or thermal term, and no vibrations were calculated. The free atom is in each method's lowest state, which needn't be the real atom's.", "search": "The learned potentials PET-MAD-S v1.6.0 and PET-OMat-S v1.0.0 (with D3) and a third one relaxed 470 random, grown and altered starts, and any that split or came within 4.3 Å of its periodic image was dropped. r²SCAN+rVV10 at 450 eV on a 1×1 k-mesh shifted off Γ began to relax 20 of their low structures, and went on with 8, of which 3 had the full settings. A potential also chose some of the relaxations' steps, but every structure here ends on DFT's own forces (at most 0.06 eV/Å, or 0.08 in the other relaxed methods).", "definitions": "A cluster is heaped if an atom sits on top of others, or stands over 1.2 Å above one and clearly further from the slab, so an upright one counts. Any other is called flat, and can be tilted, puckered or even three-dimensional. Either may be a saddle. One under which a bond of the slab has parted counts apart, as reacted. Reactions, alloying and defects weren't searched for. But for their difference, the energies are of the lower of flat and heaped, and a positive binding is a gain.", "known_errors": "This method missed our own marks against measurements. In r²SCAN+rVV10, dimers' binding on metals had a median error of 47% (0.09 eV; always guessing the measured median gives 34%), too strong in 6 of 14, with the right sign in 10 of 11 changes over 0.1 eV. Lone atoms' binding, nearly all on metals, had a median error of 26% (0.53 eV; always guessing the measured median gives 15%), too strong in 21 of 26, with the right sign in 48 of 62 changes over 0.1 eV. Whether the flat cluster of six is the lower gave the observed wetting in 50 of 59 pairs, and wrongly said 'wets' in 9 and 'does not wet' in 0, while guessing that metals alone are wetted gets 50. No nitride, silica or passivated face was among these. A search of twice the effort from another seed, on 25 random pairs of this sort, ended over 0.1 eV lower for 8 of 129 structures and as much higher for 1 (by at most 1.2 eV, or 11% of that one's binding against free atoms). It found 6 forms that the first hadn't, and missed 3. With a denser mesh (and a metal one layer thicker) or a wider sheet, the binding per atom of 12 clusters of four against free atoms moved by at most 0.09 eV (2%). Heaped less flat moved by at most 0.11 eV (10% of its mean size), but for one case whose new search missed the lowest heap, by 2.0 eV.", "doubts": ["Some of these results are doubtful; see the notes after them."], "energies_eV": {"heaped less flat, for the whole cluster (positive if flat is lower)": {"r²SCAN+rVV10": 0.42, "PBEsol": 0.4, "rev-vdW-DF2": 0.47}, "binding per atom, against lone adatoms": {"r²SCAN+rVV10": 0.18, "PBEsol": 0.18, "rev-vdW-DF2": 0.1}, "binding of the last atom, against a lone adatom": {"r²SCAN+rVV10": 0.23, "PBEsol": 0.27, "rev-vdW-DF2": 0.19}, "binding per atom, against free atoms": {"r²SCAN+rVV10": 2.0, "PBEsol": 2.07, "rev-vdW-DF2": 1.91}, "binding against two clusters, of 3 and 2 atoms": {"r²SCAN+rVV10": 0.61, "PBEsol": 0.57, "rev-vdW-DF2": 0.43}}, "agreement_on_the_sign": {"heaped less flat, for the whole cluster (positive if flat is lower)": "all 3 methods agree", "binding per atom, against lone adatoms": "all 3 methods agree"}, "structures_in_r²SCAN+rVV10": {"surface_cell_ang": [[14.74, 0.0], [7.37, 12.76]], "flat": {"shape": "planar", "raised_atoms": 0, "distances_between_neighbours_ang": [3.06, 3.06, 3.08, 3.49, 3.65, 3.65], "each_atom's_nearest_in_the_slab_ang": ["Se 2.90, Se 2.91", "Se 2.96, Se 2.96", "Se 2.90, Se 2.91", "Se 2.98, Se 2.98, Se 3.33", "Se 2.79"], "heights_over_the_clean_slab's_highest_atom_but_H_ang": [2.26, 2.24, 2.26, 2.23, 2.79], "largest_move_of_a_slab_atom_but_H_ang": 0.07, "bader_charge_e": 1.72, "atoms'_Hirshfeld_moments_muB": [0.0, 0.0, 0.0, 0.0, 0.0], "moment_of_the_cell_muB": 0.0, "work_function_eV": 3.77, "binding_within_the_cluster_lifted_off_and_frozen_eV": 5.93, "binding_of_that_frozen_cluster_to_the_slab_eV": 4.04, "distance_to_its_periodic_image_ang": 9.1, "atoms_from_its_middle_ang": ["In 1.91 -2.14 -0.10", "In -3.08 -1.78 -0.11", "In -0.90 2.72 -0.10", "In 2.53 1.46 -0.13", "In -0.46 -0.26 0.43"], "nearest_slab_atoms_ang": ["Se -0.81 -0.47 -2.33", "Se 1.01 -3.72 -2.35", "Se -2.72 2.73 -2.35", "Se 2.87 -0.53 -2.32", "Se 0.98 2.75 -2.32", "Se -2.69 -3.71 -2.32", "Se -4.56 -0.47 -2.32", "Se 4.68 2.70 -2.35"]}, "heaped": {"shape": "three-dimensional", "raised_atoms": 1, "distances_between_neighbours_ang": [2.93, 3.0, 3.03, 3.09, 3.28, 3.46, 3.48], "each_atom's_nearest_in_the_slab_ang": ["Se 2.94, Se 2.95, Se 3.26", "Se 4.87", "Se 2.99, Se 3.01, Se 3.21", "Se 2.83", "Se 2.89, Se 3.07"], "heights_over_the_clean_slab's_highest_atom_but_H_ang": [2.23, 4.61, 2.27, 2.53, 2.32], "largest_move_of_a_slab_atom_but_H_ang": 0.11, "bader_charge_e": 1.38, "atoms'_Hirshfeld_moments_muB": [0.1, 0.1, 0.1, 0.0, 0.0], "moment_of_the_cell_muB": 0.5, "work_function_eV": 4.15, "binding_within_the_cluster_lifted_off_and_frozen_eV": 6.11, "binding_of_that_frozen_cluster_to_the_slab_eV": 3.44, "distance_to_its_periodic_image_ang": 8.3, "atoms_from_its_middle_ang": ["In -2.54 -1.03 -0.56", "In -1.12 0.34 1.82", "In -1.10 2.11 -0.52", "In 0.88 -0.49 -0.26", "In 3.87 -0.93 -0.47"], "nearest_slab_atoms_ang": ["Se 0.93 0.94 -2.72", "Se 2.81 -2.27 -2.81", "Se -2.73 0.93 -2.73", "Se -0.91 -2.23 -2.71", "Se -0.91 4.11 -2.77", "Se 4.64 0.95 -2.77", "Se -4.59 -2.24 -2.78"]}}, "lone_adatom": {"binding_against_the_free_atom_eV": {"r²SCAN+rVV10": 1.82, "PBEsol": 1.89, "rev-vdW-DF2": 1.82}, "in_r²SCAN+rVV10": {"each_atom's_nearest_in_the_slab_ang": ["Se 2.99, Se 2.99, Se 2.99"], "heights_over_the_clean_slab's_highest_atom_but_H_ang": [2.12], "largest_move_of_a_slab_atom_but_H_ang": 0.03, "bader_charge_e": 0.62, "atoms'_Hirshfeld_moments_muB": [0.0], "moment_of_the_cell_muB": 0.0, "work_function_eV": 4.11}}, "free_atom's_unpaired_electrons": {"r²SCAN+rVV10": 1.0, "PBEsol": 1.0, "rev-vdW-DF2": 1.0, "HSE06+D3(BJ)": 1.0, "r²SCAN+rVV10 in VASP": 1.0}, "clean_slab_in_r²SCAN+rVV10": {"band_edges_from_the_vacuum_on_a_3x3_mesh_through_Gamma_eV": [-5.95, -4.36]}, "other_runs": "Those of the lone adatom, the clean slab and the other references are in this pair's record of two atoms, and each smaller cluster's in its own.", "notes_on_the_results": {"doubts": ["The program questioned the state or energy of the lone adatom in HSE06+D3(BJ) (dispersion_reference_change) and the heaped cluster of 4 in HSE06+D3(BJ) (excitonic_instability)."]}, "run_times": ["relaxations with a learned potential, and not DFT, 5 runs (53 atoms): 1 to 17 s each on one shared H100.", "search for a cluster's structures on the learned potential PET-MAD-S v1.6.0 (53 atoms): 202 s on 8 vCPUs (AMD EPYC).", "search for a cluster's structures on the learned potential PET-OMat-S v1.0.0 (53 atoms): 175 s on 8 vCPUs (Intel Xeon).", "r²SCAN+rVV10 points of a first look at a cluster, in our DFT code, 7 runs (53 atoms): 11 to 15 s each on one H100.", "r²SCAN+rVV10 points of a first look at a cluster (first steps chosen on PET-MAD-S v1.6.0, corrected to them), in our DFT code, 7 runs (53 atoms): 19 to 37 s each on one H100.", "r²SCAN+rVV10 points of a first look at a cluster (first steps chosen on PET-OMat-S v1.0.0, corrected to them), in our DFT code, 6 runs (53 atoms): 17 to 20 s each on one H100.", "r²SCAN+rVV10 points that relax a cluster (first steps chosen on PET-OMat-S v1.0.0, corrected to them), in our DFT code, 3 runs (53 atoms): 16 to 33 s each on one H100.", "r²SCAN+rVV10 points that relax a cluster, in our DFT code, 4 runs (53 atoms): 15 to 19 s each on one H100.", "r²SCAN+rVV10 points that relax a cluster (first steps chosen on PET-MAD-S v1.6.0, corrected to them), in our DFT code (53 atoms): 19 s on one H100.", "r²SCAN+rVV10 points that relax a cluster, with the search for lower states (first steps chosen on PET-OMat-S v1.0.0, corrected to them), in our DFT code, 2 runs (53 atoms): 39 to 40 s each on one H100.", "r²SCAN+rVV10 points that relax a cluster, with the search for lower states, in our DFT code (53 atoms): 42 s on one H100.", "PBEsol points that relax a cluster, with the search for lower states (first steps chosen on PET-OMat-S v1.0.0, corrected to them), in our DFT code (53 atoms): 22 s on one H100.", "rev-vdW-DF2 points that relax a cluster, with the search for lower states (first steps chosen on PET-OMat-S v1.0.0, corrected to them), in our DFT code (53 atoms): 27 s on one H100.", "r²SCAN+rVV10 single points of a cluster lifted off its slab, with the search for lower states, in our DFT code, 2 runs (5 atoms): 14 to 16 s each on one H100.", "PBEsol points that relax a cluster, with the search for lower states, in our DFT code (53 atoms): 21 s on one H100.", "rev-vdW-DF2 points that relax a cluster, with the search for lower states, in our DFT code (53 atoms): 29 s on one H100."]}